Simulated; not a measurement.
{"formula": "Zn(NO3)2", "space_group": "R-3", "property": "infrared spectrum", "method": {"name": "r²SCAN, from the harmonic vibrations at Γ and the Born charges", "program": "dft", "known_error": "In our tests of r²SCAN on 200 measured infrared and Raman lines of 41 crystals, half of the frequencies were within 1.6% and nine in ten within 7%, soft ones worst, but no intensity was compared with a measurement."}, "notes": ["By symmetry, the optical modes are 16Ag + 16Eg, seen in Raman spectra alone; and 19Au + 19Eu, seen in infrared spectra alone.", "Only a few kinds of bond are examined in naming a mode's motion, so it may also stretch others.", "The lines are at their harmonic, transverse frequencies. Stability away from Γ wasn't calculated. Intensities are areas, averaged over directions and for a mole of the formula as it's written. A relative one has the largest as 100, and is null where symmetry forbids the line. Brackets give the direction of the field that is absorbed. Only the main shares of the kinetic energy are given.", "The remaining notes are on the crystal's structure and ground state.", "The gap in r²SCAN is typically 20 to 30% too narrow, by our tests."], "values": {"infrared_active_lines": 38, "strongest_line_cm-1": 1370, "its_intensity_km_per_mol": 2910, "total_intensity_km_per_mol": 5211, "highest_polar_longitudinal_frequency_cm-1": 1485, "lines": [{"frequency_cm-1": 74, "symmetry": "Eu (⊥ c)", "relative_intensity": 0, "raman_active": false, "kinetic_energy": "Zn 63%, O 31%"}, {"frequency_cm-1": 79, "symmetry": "Au (∥ c)", "relative_intensity": 0, "raman_active": false, "kinetic_energy": "Zn 58%, O 36%"}, {"frequency_cm-1": 87, "symmetry": "Ag", "relative_intensity": null, "raman_active": true, "kinetic_energy": "O 78%, N 22%", "motion": "shifts NO₃ groups"}, {"frequency_cm-1": 94, "symmetry": "Eu (⊥ c)", "relative_intensity": 0, "raman_active": false, "kinetic_energy": "Zn 63%, O 32%"}, {"frequency_cm-1": 110, "symmetry": "Eg", "relative_intensity": null, "raman_active": true, "kinetic_energy": "O 87%", "motion": "shifts NO₃ groups"}, {"frequency_cm-1": 112, "symmetry": "Au (∥ c)", "relative_intensity": 0, "raman_active": false, "kinetic_energy": "O 60%, Zn 29%"}, {"frequency_cm-1": 119, "symmetry": "Au (∥ c)", "relative_intensity": 1, "raman_active": false, "kinetic_energy": "O 47%, Zn 46%"}, {"frequency_cm-1": 124, "symmetry": "Ag", "relative_intensity": null, "raman_active": true, "kinetic_energy": "O 81%, N 19%", "motion": "shifts NO₃ groups"}, {"frequency_cm-1": 125, "symmetry": "Eu (⊥ c)", "relative_intensity": 0, "raman_active": false, "kinetic_energy": "O 66%, Zn 31%", "motion": "turns NO₃ groups"}, {"frequency_cm-1": 130, "symmetry": "Eg", "relative_intensity": null, "raman_active": true, "kinetic_energy": "O 85%, N 15%", "motion": "shifts NO₃ groups"}, {"frequency_cm-1": 135, "symmetry": "Au (∥ c)", "relative_intensity": 0, "raman_active": false, "kinetic_energy": "Zn 51%, O 41%"}, {"frequency_cm-1": 138, "symmetry": "Eu (⊥ c)", "relative_intensity": 3, "raman_active": false, "kinetic_energy": "Zn 51%, O 43%"}, {"frequency_cm-1": 146, "symmetry": "Au (∥ c)", "relative_intensity": 0, "raman_active": false, "kinetic_energy": "O 49%, Zn 47%"}, {"frequency_cm-1": 148, "symmetry": "Eg", "relative_intensity": null, "raman_active": true, "kinetic_energy": "O 88%", "motion": "shifts NO₃ groups"}, {"frequency_cm-1": 150, "symmetry": "Eu (⊥ c)", "relative_intensity": 2, "raman_active": false, "kinetic_energy": "O 53%, Zn 40%"}, {"frequency_cm-1": 154, "symmetry": "Ag", "relative_intensity": null, "raman_active": true, "kinetic_energy": "O 91%", "motion": "turns NO₃ groups"}, {"frequency_cm-1": 158, "symmetry": "Au (∥ c)", "relative_intensity": 0, "raman_active": false, "kinetic_energy": "O 74%, Zn 18%"}, {"frequency_cm-1": 164, "symmetry": "Eg", "relative_intensity": null, "raman_active": true, "kinetic_energy": "O 87%", "motion": "shifts NO₃ groups"}, {"frequency_cm-1": 168, "symmetry": "Eu (⊥ c)", "relative_intensity": 0, "raman_active": false, "kinetic_energy": "O 65%, Zn 33%", "motion": "turns NO₃ groups"}, {"frequency_cm-1": 186, "symmetry": "Eu (⊥ c)", "relative_intensity": 2, "raman_active": false, "kinetic_energy": "O 68%, Zn 22%"}, {"frequency_cm-1": 189, "symmetry": "Ag", "relative_intensity": null, "raman_active": true, "kinetic_energy": "O 87%", "motion": "shifts NO₃ groups"}, {"frequency_cm-1": 190, "symmetry": "Eg", "relative_intensity": null, "raman_active": true, "kinetic_energy": "O 91%", "motion": "turns NO₃ groups"}, {"frequency_cm-1": 201, "symmetry": "Eg", "relative_intensity": null, "raman_active": true, "kinetic_energy": "O 95%", "motion": "turns NO₃ groups"}, {"frequency_cm-1": 205, "symmetry": "Ag", "relative_intensity": null, "raman_active": true, "kinetic_energy": "O 94%", "motion": "turns NO₃ groups"}, {"frequency_cm-1": 207, "symmetry": "Au (∥ c)", "relative_intensity": 3, "raman_active": false, "kinetic_energy": "O 69%, Zn 25%"}, {"frequency_cm-1": 212, "symmetry": "Eu (⊥ c)", "relative_intensity": 2, "raman_active": false, "kinetic_energy": "O 79%", "motion": "turns NO₃ groups"}, {"frequency_cm-1": 223, "symmetry": "Au (∥ c)", "relative_intensity": 2, "raman_active": false, "kinetic_energy": "O 68%, Zn 23%"}, {"frequency_cm-1": 224, "symmetry": "Ag", "relative_intensity": null, "raman_active": true, "kinetic_energy": "O 84%, N 16%", "motion": "shifts NO₃ groups"}, {"frequency_cm-1": 234, "symmetry": "Eu (⊥ c)", "relative_intensity": 0, "raman_active": false, "kinetic_energy": "O 74%", "motion": "shifts NO₃ groups"}, {"frequency_cm-1": 239, "symmetry": "Eg", "relative_intensity": null, "raman_active": true, "kinetic_energy": "O 84%, N 16%", "motion": "shifts NO₃ groups"}, {"frequency_cm-1": 256, "symmetry": "Au (∥ c)", "relative_intensity": 0, "raman_active": false, "kinetic_energy": "O 77%", "motion": "shifts NO₃ groups"}, {"frequency_cm-1": 257, "symmetry": "Eu (⊥ c)", "relative_intensity": 1, "raman_active": false, "kinetic_energy": "O 73%", "motion": "shifts NO₃ groups"}, {"frequency_cm-1": 263, "symmetry": "Ag", "relative_intensity": null, "raman_active": true, "kinetic_energy": "O 97%", "motion": "turns NO₃ groups"}, {"frequency_cm-1": 283, "symmetry": "Eg", "relative_intensity": null, "raman_active": true, "kinetic_energy": "O 94%", "motion": "turns NO₃ groups"}, {"frequency_cm-1": 302, "symmetry": "Ag", "relative_intensity": null, "raman_active": true, "kinetic_energy": "O 99%", "motion": "turns NO₃ groups"}, {"frequency_cm-1": 304, "symmetry": "Au (∥ c)", "relative_intensity": 0, "raman_active": false, "kinetic_energy": "O 71%, Zn 29%", "motion": "turns NO₃ groups"}, {"frequency_cm-1": 315, "symmetry": "Eu (⊥ c)", "relative_intensity": 0, "raman_active": false, "kinetic_energy": "O 77%, Zn 20%", "motion": "turns NO₃ groups"}, {"frequency_cm-1": 316, "symmetry": "Au (∥ c)", "relative_intensity": 0, "raman_active": false, "kinetic_energy": "O 69%, Zn 30%", "motion": "turns NO₃ groups"}, {"frequency_cm-1": 745, "symmetry": "Au (∥ c)", "relative_intensity": 0, "raman_active": false, "kinetic_energy": "O 92%", "motion": "bends NO₃ groups"}, {"frequency_cm-1": 745, "symmetry": "Ag", "relative_intensity": null, "raman_active": true, "kinetic_energy": "O 92%", "motion": "bends NO₃ groups"}, {"frequency_cm-1": 747, "symmetry": "Eg", "relative_intensity": null, "raman_active": true, "kinetic_energy": "O 92%", "motion": "bends NO₃ groups"}, {"frequency_cm-1": 748, "symmetry": "Eu (⊥ c)", "relative_intensity": 0, "raman_active": false, "kinetic_energy": "O 90%", "motion": "bends NO₃ groups"}, {"frequency_cm-1": 752, "symmetry": "Eu (⊥ c)", "relative_intensity": 0, "raman_active": false, "kinetic_energy": "O 91%", "motion": "bends NO₃ groups"}, {"frequency_cm-1": 754, "symmetry": "Ag", "relative_intensity": null, "raman_active": true, "kinetic_energy": "O 89%", "motion": "bends NO₃ groups"}, {"frequency_cm-1": 755, "symmetry": "Eg", "relative_intensity": null, "raman_active": true, "kinetic_energy": "O 91%", "motion": "bends NO₃ groups"}, {"frequency_cm-1": 761, "symmetry": "Au (∥ c)", "relative_intensity": 0, "raman_active": false, "kinetic_energy": "O 87%", "motion": "bends NO₃ groups"}, {"frequency_cm-1": 761, "symmetry": "Eg", "relative_intensity": null, "raman_active": true, "kinetic_energy": "O 93%", "motion": "bends NO₃ groups"}, {"frequency_cm-1": 765, "symmetry": "Eu (⊥ c)", "relative_intensity": 0, "raman_active": false, "kinetic_energy": "O 92%", "motion": "bends NO₃ groups"}, {"frequency_cm-1": 793, "symmetry": "Au (∥ c)", "relative_intensity": 0, "raman_active": false, "kinetic_energy": "N 77%, O 23%", "motion": "bends NO₃ groups"}, {"frequency_cm-1": 795, "symmetry": "Ag", "relative_intensity": null, "raman_active": true, "kinetic_energy": "N 77%, O 23%", "motion": "bends NO₃ groups"}, {"frequency_cm-1": 798, "symmetry": "Eu (⊥ c)", "relative_intensity": 0, "raman_active": false, "kinetic_energy": "N 71%, O 29%", "motion": "bends NO₃ groups"}, {"frequency_cm-1": 798, "symmetry": "Au (∥ c)", "relative_intensity": 0, "raman_active": false, "kinetic_energy": "N 69%, O 31%", "motion": "bends NO₃ groups"}, {"frequency_cm-1": 800, "symmetry": "Ag", "relative_intensity": null, "raman_active": true, "kinetic_energy": "N 71%, O 29%", "motion": "bends NO₃ groups"}, {"frequency_cm-1": 801, "symmetry": "Eg", "relative_intensity": null, "raman_active": true, "kinetic_energy": "N 72%, O 28%", "motion": "bends NO₃ groups"}, {"frequency_cm-1": 1095, "symmetry": "Eg", "relative_intensity": null, "raman_active": true, "kinetic_energy": "O 100%", "motion": "stretches N–O symmetrically"}, {"frequency_cm-1": 1097, "symmetry": "Eu (⊥ c)", "relative_intensity": 0, "raman_active": false, "kinetic_energy": "O 100%", "motion": "stretches N–O symmetrically"}, {"frequency_cm-1": 1103, "symmetry": "Ag", "relative_intensity": null, "raman_active": true, "kinetic_energy": "O 100%", "motion": "stretches N–O symmetrically"}, {"frequency_cm-1": 1105, "symmetry": "Au (∥ c)", "relative_intensity": 0, "raman_active": false, "kinetic_energy": "O 100%", "motion": "stretches N–O symmetrically"}, {"frequency_cm-1": 1110, "symmetry": "Au (∥ c)", "relative_intensity": 0, "raman_active": false, "kinetic_energy": "O 100%", "motion": "stretches N–O symmetrically"}, {"frequency_cm-1": 1111, "symmetry": "Ag", "relative_intensity": null, "raman_active": true, "kinetic_energy": "O 100%", "motion": "stretches N–O symmetrically"}, {"frequency_cm-1": 1365, "symmetry": "Eg", "relative_intensity": null, "raman_active": true, "kinetic_energy": "N 73%, O 27%", "motion": "stretches N–O antisymmetrically"}, {"frequency_cm-1": 1370, "symmetry": "Eu (⊥ c)", "relative_intensity": 100, "raman_active": false, "kinetic_energy": "N 72%, O 28%", "motion": "stretches N–O antisymmetrically"}, {"frequency_cm-1": 1371, "symmetry": "Au (∥ c)", "relative_intensity": 46, "raman_active": false, "kinetic_energy": "N 72%, O 28%", "motion": "stretches N–O antisymmetrically"}, {"frequency_cm-1": 1389, "symmetry": "Ag", "relative_intensity": null, "raman_active": true, "kinetic_energy": "N 73%, O 27%", "motion": "stretches N–O antisymmetrically"}, {"frequency_cm-1": 1393, "symmetry": "Eg", "relative_intensity": null, "raman_active": true, "kinetic_energy": "N 72%, O 28%", "motion": "stretches N–O antisymmetrically"}, {"frequency_cm-1": 1419, "symmetry": "Eu (⊥ c)", "relative_intensity": 3, "raman_active": false, "kinetic_energy": "N 72%, O 28%", "motion": "stretches N–O antisymmetrically"}, {"frequency_cm-1": 1439, "symmetry": "Au (∥ c)", "relative_intensity": 0, "raman_active": false, "kinetic_energy": "N 71%, O 29%", "motion": "stretches N–O antisymmetrically"}, {"frequency_cm-1": 1442, "symmetry": "Eu (⊥ c)", "relative_intensity": 8, "raman_active": false, "kinetic_energy": "N 71%, O 29%", "motion": "stretches N–O antisymmetrically"}, {"frequency_cm-1": 1458, "symmetry": "Ag", "relative_intensity": null, "raman_active": true, "kinetic_energy": "N 69%, O 31%", "motion": "stretches N–O antisymmetrically"}, {"frequency_cm-1": 1473, "symmetry": "Eg", "relative_intensity": null, "raman_active": true, "kinetic_energy": "N 70%, O 30%", "motion": "stretches N–O antisymmetrically"}]}, "structure": {"cell": {"a": 10.478, "c": 12.803}, "sites": [["Zn", "3a", 0, 0, 0], ["Zn", "9e", 0.5, 0, 0], ["N", "6c", 0, 0, 0.335], ["N", "18f", 0.0447, 0.2748, 0.1171], ["O", "18f", 0.0085, 0.8854, 0.6649], ["O", "18f", 0.014, 0.6373, 0.6198], ["O", "18f", 0.0322, 0.6043, 0.1427], ["O", "18f", 0.0685, 0.1692, 0.1146]], "relaxed_in": "r²SCAN", "starting_structure": "a guess, made by putting other elements into another crystal's structure, and relaxing or resizing it with learned potentials"}, "ground_state": {"method": "r²SCAN", "program": "dft", "energy_above_hull_meV_per_atom": 0, "magnetic_order": "none"}, "notes_on_the_results": {"notes": ["The Born charges, as means over directions and each element's atoms, are 2.61 for Zn, 2.11 for N and −1.14 for O. A line's dipole needn't follow from the mean Born charges, since their principal values run from 0.22 to 3.10 for N and from −2.31 to −0.33 for O."]}, "run_times": {"this_property": ["r²SCAN DFPT Γ-point phonons, permittivity and Born charges with their ground state (36 atoms, 3×3×3 k-mesh, further k-points of its own for the field's response): 32 s on 16 vCPUs (AMD EPYC)."]}}